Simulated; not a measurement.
{"material": "amorphous Si₆₂Al₃₈ oxynitride with 18% N", "family": "silicate, aluminate and oxynitride glasses", "design": {"Al": 38, "Mg": 0, "Sr": 0, "La": 0, "Y": 0, "Sc": 0, "Ta": 0, "Ti": 0, "nitrogen": 18}, "nominal_atomic_percent": {"Si": 23.3, "Al": 14.28, "O": 51.18, "N": 11.23}, "method": "One small cell of this glass, which a learned potential quenched from the melt. r²SCAN in the DFT code relaxed the atoms without spin, in a cell whose volume the potential had set, and HSE06 was run on the result. A gap lies between a cell's highest filled and lowest empty levels at Γ, so tail and defect states count. The formation energy is from the elements' crystals and O₂ and N₂ molecules, with no correction. The quench is many orders of magnitude faster than any real melt's, and the glass has no hydrogen or pores, so a deposited film may be denser or lighter. This composition may crystallise, unmix or lose nitrogen when it is really melted.", "check_against_measurements": "None of these values has been checked against measurements.", "atoms_in_the_cell": {"Al": 11, "N": 9, "O": 39, "Si": 18}, "shows_crystalline_order": false, "formation_energy_ev_per_atom": -2.568, "r2scan_gap_ev": 3.945, "hse06_gap_ev": 4.936, "relaxation": {"converged": true, "steps": 5, "energy_change_ev": -0.099, "largest_force_left_ev_per_angstrom": 0.057}, "structure_from_the_learned_potential": {"cubic_cell_side_angstrom": 9.972, "positions_angstrom": {"Al": [[2.163, 3.982, 1.725], [0.01, 7.359, 4.305], [6.469, 2.415, 4.245], [8.409, 7.129, 0.108], [4.919, 4.418, 6.229], [1.895, 6.929, 6.168], [6.87, 9.137, 4.516], [9.424, 0.488, 3.79], [5.288, 7.284, 9.571], [1.308, 4.398, 8.714], [6.723, 9.515, 8.494]], "N": [[9.465, 4.323, 9.124], [0.116, 7.767, 6.257], [0.171, 8.866, 3.275], [3.688, 7.695, 0.459], [3.46, 7.687, 6.53], [8.663, 5.164, 6.621], [6.842, 8.205, 0.067], [4.114, 5.493, 4.906], [1.573, 6.459, 4.454]], "O": [[7.99, 1.593, 3.27], [3.187, 2.649, 1.561], [5.746, 5.947, 6.696], [4.312, 3.967, 7.815], [6.156, 1.025, 7.705], [8.516, 6.399, 4.255], [0.464, 3.934, 1.583], [1.166, 7.129, 1.276], [5.202, 2.732, 5.639], [6.913, 3.776, 8.23], [9.111, 8.671, 0.914], [1.736, 9.622, 1.052], [9.242, 7.019, 8.636], [5.721, 8.006, 5.034], [8.494, 5.82, 1.185], [5.768, 2.135, 2.401], [7.401, 0.731, 0.78], [7.919, 3.307, 1.178], [4.326, 0.421, 0.765], [9.632, 4.006, 4.353], [0.538, 0.453, 6.883], [5.469, 5.566, 9.648], [1.261, 5.728, 7.417], [9.059, 2.539, 7.169], [5.221, 8.558, 8.184], [7.101, 4.011, 4.566], [3.975, 0.4, 6.476], [7.132, 9.013, 2.81], [6.166, 0.743, 4.975], [1.442, 2.773, 5.887], [8.24, 9.285, 7.752], [1.517, 2.683, 8.38], [3.087, 5.604, 2.269], [8.528, 9.675, 5.199], [2.325, 5.093, 0.059], [2.193, 3.885, 3.655], [5.304, 2.863, 0.027], [0.689, 1.662, 3.7], [2.84, 9.505, 8.651]], "Si": [[4.548, 2.009, 1.142], [5.466, 4.107, 8.939], [2.619, 6.492, 0.927], [0.675, 2.069, 7.151], [9.358, 9.3, 6.63], [7.357, 1.986, 1.801], [8.462, 3.927, 7.83], [7.523, 9.143, 1.286], [9.646, 6.396, 7.257], [2.761, 5.464, 3.934], [3.146, 9.336, 0.276], [0.943, 3.067, 4.392], [3.805, 9.051, 7.429], [5.343, 1.236, 6.352], [9.107, 4.379, 0.809], [0.632, 8.62, 1.712], [8.406, 4.924, 4.913], [4.81, 6.882, 5.744]]}}, "structure_relaxed_by_dft": {"cubic_cell_side_angstrom": 9.972, "positions_angstrom": {"Al": [[2.148, 3.973, 1.747], [0.005, 7.346, 4.291], [6.47, 2.418, 4.265], [8.418, 7.136, 0.097], [4.937, 4.428, 6.226], [1.892, 6.922, 6.159], [6.868, 9.127, 4.513], [9.443, 0.482, 3.797], [5.286, 7.282, 9.59], [1.325, 4.386, 8.692], [6.723, 9.493, 8.458]], "N": [[9.477, 4.329, 9.113], [0.111, 7.751, 6.249], [0.192, 8.87, 3.275], [3.68, 7.696, 0.464], [3.461, 7.662, 6.539], [8.65, 5.162, 6.621], [6.847, 8.221, 0.062], [4.114, 5.489, 4.92], [1.573, 6.456, 4.442]], "O": [[7.998, 1.635, 3.281], [3.173, 2.629, 1.584], [5.747, 5.948, 6.716], [4.316, 3.98, 7.813], [6.166, 1.012, 7.692], [8.502, 6.398, 4.24], [0.447, 3.946, 1.611], [1.173, 7.129, 1.305], [5.194, 2.724, 5.646], [6.907, 3.772, 8.217], [9.122, 8.672, 0.913], [1.743, 9.626, 1.05], [9.263, 7.032, 8.641], [5.74, 7.999, 5.07], [8.497, 5.832, 1.18], [5.773, 2.144, 2.388], [7.455, 0.754, 0.796], [7.908, 3.329, 1.166], [4.316, 0.439, 0.746], [9.605, 4.007, 4.355], [0.544, 0.455, 6.851], [5.504, 5.57, 9.643], [1.253, 5.727, 7.416], [9.043, 2.527, 7.167], [5.218, 8.546, 8.189], [7.074, 4.024, 4.603], [3.985, 0.369, 6.469], [7.141, 9.03, 2.806], [6.176, 0.746, 4.972], [1.406, 2.803, 5.903], [8.243, 9.274, 7.725], [1.508, 2.66, 8.381], [3.066, 5.575, 2.265], [8.534, 9.672, 5.184], [2.319, 5.083, 0.061], [2.181, 3.88, 3.67], [5.283, 2.882, 0.02], [0.691, 1.666, 3.699], [2.846, 9.509, 8.645]], "Si": [[4.539, 2.021, 1.137], [5.472, 4.12, 8.926], [2.614, 6.479, 0.927], [0.658, 2.071, 7.152], [9.367, 9.29, 6.614], [7.372, 2.015, 1.814], [8.462, 3.922, 7.827], [7.531, 9.16, 1.286], [9.64, 6.381, 7.266], [2.763, 5.457, 3.946], [3.141, 9.335, 0.269], [0.918, 3.074, 4.396], [3.801, 9.029, 7.421], [5.336, 1.23, 6.349], [9.111, 4.392, 0.791], [0.648, 8.621, 1.717], [8.394, 4.936, 4.915], [4.818, 6.868, 5.761]]}}, "run_times": ["a learned potential's quench at 7 K/ps in LAMMPS, 4 melts to a run, 4 runs (399 to 402 atoms): 4,733 to 5,206 s each on 4 vCPUs (AMD EPYC).", "a learned potential's quench of 6 small cells in LAMMPS (80 atoms): 281 s on 4 vCPUs (AMD EPYC).", "r²SCAN relaxation, 6 runs (77 to 82 atoms): 11 to 20 s each on 16 vCPUs (AMD EPYC).", "r²SCAN single point, 6 runs (77 to 82 atoms): 5 to 7 s each on 16 vCPUs (AMD EPYC).", "HSE06 single point, 6 runs (77 to 82 atoms): 11 to 15 s each on 16 vCPUs (AMD EPYC)."]}